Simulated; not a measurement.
{"property": "segregation of a dopant, solute or vacancy to a planar fault", "host": "InN", "host_structure": "wurtzite", "fault": "inversion domain boundary of the type IDB* on (1 0 -1 0)", "guest": "C on a site of In, at a charge of +1", "series": ["Guests on sites of In at the inversion domain boundary of the type IDB* on (1 0 -1 0) in wurtzite InN"], "definition": "A segregation energy is that of the cell with the guest at a site, less that with it at the reference, 8.2 Å from the fault's middle. A negative one means that the fault binds the guest. The two elements change places across the boundary, and one side is shifted by c/2, so that as built no like atoms bond. The cell has a uniform background of opposite charge, and no free carriers. The record is for this charge alone, which needn't be the stable one.", "method": "r²SCAN, with plane waves and PAW, in a fixed periodic cell of 288 sites, in which the faults lie 18 Å apart and the guest 10.6 Å from its images. The learned potential PET-MAD, which knows no charge, relaxed 24 starts, with the guest or its neighbours pushed off each site. r²SCAN relaxed every atom, from each ideal site and from a form off it, and from six pushes of the guest or a neighbour, shaken and without symmetry. The plane waves faded out smoothly about a cutoff of 510 eV, with Gaussian smearing of 0.01 eV, and energies are taken to zero width. The k-mesh was 2×2×1, shifted off Γ. The DFT code's search for lower electronic states ran on each final structure, and included magnetic ones. HSE06 and PBEsol repeated the main sites as single points on r²SCAN's structures, at 480 and 480 eV. The structures were scaled by 0.998 for PBEsol, which brings the pure host to that functional's own volume. There is no spin–orbit coupling, and no vibration or temperature. Neighbours are listed out to 2.64 Å, or to 1.22 times the nearest one's distance if that is more. Each site was also relaxed with each of its four neighbours pushed away in turn.", "known_errors": "No segregation energy has been checked against a measurement. Wider or longer cells moved ten guests' energies by 0.003 eV (3%) on average, and at most by 0.019. A search with about three times the starts, and harder shakes, changed one of 32 cases drawn at random by over 0.01 eV: an interstitial H, by 0.08. None of those guests had a lone pair.", "doubts": ["Some of these results are doubtful; see the notes after them."], "sites": [{"height_ang": -1.08, "r2SCAN": {"without_the_guest": {"neighbours_ang": "2 N at 2.145, 1 N at 2.161, 1 N at 2.207", "bader_charge_e": 1.55}, "neighbours_ang": "1 N at 1.409, 2 N at 1.420", "move_off_the_site_ang": 0.42, "bader_charge_e": 1.19, "gap_on_a_mesh_that_misses_the_band_edges_eV": 1.05}}, {"height_ang": -2.07, "r2SCAN": {"without_the_guest": {"neighbours_ang": "2 N at 2.141, 2 N at 2.167", "bader_charge_e": 1.56}, "neighbours_ang": "1 N at 1.391, 2 N at 1.416", "move_off_the_site_ang": 0.75, "bader_charge_e": 1.25, "gap_on_a_mesh_that_misses_the_band_edges_eV": 0.94}}, {"height_ang": -4.13, "r2SCAN": {"without_the_guest": {"neighbours_ang": "2 N at 2.159, 2 N at 2.167", "bader_charge_e": 1.55}, "neighbours_ang": "1 N at 1.392, 1 N at 1.414, 1 N at 1.429", "move_off_the_site_ang": 0.7, "bader_charge_e": 1.22, "gap_on_a_mesh_that_misses_the_band_edges_eV": 1.02}}, {"height_ang": -5.15, "r2SCAN": {"without_the_guest": {"neighbours_ang": "3 N at 2.161, 1 N at 2.171", "bader_charge_e": 1.55}, "neighbours_ang": "1 N at 1.404, 1 N at 1.411, 1 N at 1.421", "move_off_the_site_ang": 0.7, "bader_charge_e": 1.22, "gap_on_a_mesh_that_misses_the_band_edges_eV": 0.99}}, {"height_ang": -7.2, "r2SCAN": {"without_the_guest": {"neighbours_ang": "3 N at 2.162, 1 N at 2.170", "bader_charge_e": 1.55}, "neighbours_ang": "1 N at 1.396, 1 N at 1.415, 1 N at 1.424", "move_off_the_site_ang": 0.7, "bader_charge_e": 1.22, "gap_on_a_mesh_that_misses_the_band_edges_eV": 1.01}}, {"height_ang": -8.22, "role": "the reference", "stands_at_eV": 0.0, "r2SCAN": {"without_the_guest": {"neighbours_ang": "3 N at 2.161, 1 N at 2.171", "bader_charge_e": 1.55}, "neighbours_ang": "1 N at 1.399, 1 N at 1.414, 1 N at 1.422", "move_off_the_site_ang": 0.7, "bader_charge_e": 1.22, "gap_on_a_mesh_that_misses_the_band_edges_eV": 1.01}}], "clean_fault_r2SCAN": {"energy_mJ_per_m2": 209, "expansion_along_the_normal_ang": 0.058, "volume_for_each_site_ang3": 15.64}, "perfect_crystal_r2SCAN": {"space_group": "P6_3mc (186)", "unstrained_cell_to_which_the_indices_refer": {"a_ang": 3.548, "b_ang": 3.548, "c_ang": 5.722, "alpha": 90.0, "beta": 90.0, "gamma": 120.0}, "bulk_modulus_at_fixed_shape_and_sites_GPa": 140, "unstrained_gap_eV": 0.08}, "structures_r2SCAN": {"about": "The atoms are those nearest the guest, in Å from it, with z along the fault's normal.", "cell_ang": [[10.643, 0.0, 0.0], [0.0, 11.444, 0.0], [0.0, 0.0, 36.984]], "at_a_height_of_-1.08_ang": ["C 0.000 0.000 0.000", "N 0.000 -0.262 1.384", "N -1.220 0.170 -0.708", "N 1.220 0.170 -0.708", "In -1.677 2.474 -0.970", "In 1.677 2.474 -0.970", "In 0.000 -2.624 1.893", "N 0.000 3.316 -0.045", "In -1.734 0.276 2.919", "In 1.734 0.276 2.919", "N 0.000 -3.455 0.009", "In -1.671 -0.468 -2.991", "In 1.671 -0.468 -2.991", "In 3.447 -0.385 -0.031", "In -3.446 -0.385 -0.031", "In 0.000 3.208 2.085", "In -1.810 -3.369 -1.061", "In 1.810 -3.369 -1.061"], "at_the_reference": ["C 0.000 0.000 0.000", "N 0.301 -1.355 0.173", "N -0.836 0.660 0.930", "N 0.367 0.652 -1.210", "In -2.973 0.176 0.267", "In -1.307 0.158 -2.715", "N 2.495 0.937 1.427", "In -1.223 -2.556 1.332", "In 0.508 -2.577 -1.718", "In 0.534 2.970 -1.571", "In 2.276 0.163 -2.552", "In -1.086 2.988 1.280", "In -1.043 0.192 3.302", "N -3.013 -1.971 0.305", "N -3.045 0.906 -1.735", "N -1.270 -1.986 -2.751", "In 2.361 -2.460 1.371", "N 0.658 3.810 0.379"]}, "notes_on_the_results": {"doubts": ["The guest or a neighbour lies off its site at the reference, and some sites have another form or direction, which feels its images differently. In five such cases, the DFT code's r²SCAN energies in a cell with twice the sites differed by 0.01 to 0.04 eV (2 to 28%) at the main site, and by up to 0.09 eV at others."]}, "run_times": ["r²SCAN relaxation of the perfect crystal, in the DFT code (4 atoms): 14 s on 8 vCPUs (AMD EPYC).", "a search of a boundary's structures on the learned potential PET-MAD (48 atoms): 53 s on 16 vCPUs (AMD EPYC).", "r²SCAN relaxation of a fault, with single points of it and of the perfect crystal, in the DFT code (48 atoms): 321 s on 16 vCPUs (AMD EPYC).", "a search of a guest's sites and forms on the learned potential PET-MAD (288 atoms): 176 s on 16 vCPUs (Intel Xeon).", "r²SCAN runs of the wide cell without a guest, in the DFT code, 2 runs (288 atoms): 40 to 540 s each on 16 vCPUs (AMD EPYC, Intel Xeon).", "r²SCAN relaxation and single point of a guest at one site, in the DFT code, 15 runs (288 atoms): 1,401 to 4,494 s each on 16 vCPUs (AMD EPYC, AMD EPYC 9755, Intel Xeon).", "r²SCAN relaxation and single point of a guest at one site, in the DFT code, 57 runs (288 atoms): 31 to 64 s each on one H100.", "HSE06 single points on r²SCAN's structures, in the DFT code (288 atoms): 133 s on one H100.", "PBEsol search for the perfect crystal's volume, in the DFT code (4 atoms): 5 s on 8 vCPUs (AMD EPYC).", "PBEsol single points on r²SCAN's structures, in the DFT code, 3 runs (288 atoms): 611 to 1,709 s each on 16 vCPUs (AMD EPYC 9755, Intel Xeon 6975P-C)."]}